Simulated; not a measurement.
{"series": "Diffusion of C as an interstitial along grain boundaries of CoAl (CsCl type)", "what_changes": "the boundary", "about": "These values are gathered from the members' own records, and the series may have further members that aren't given here. A pair of members is compared in the methods that have both. The methods disagree on it if two put it in opposite orders, each by more than any stated margin, and it's otherwise too close to tell if one is within that margin. Signs are counted likewise. A percentage is null where the mean size is within the margin. Agreement between methods doesn't show that they're right.", "quantities": [{"quantity": "migration barrier in the easiest direction, in eV", "methods_and_checks": ["Each migration barrier counts from the lowest state in its own cell, so a boundary that binds the mover can have a higher one than the crystal and still carry more. A migration barrier leaves out the cost of forming the defect. Antisites weren't sought beside a guest, while one of the host's own defects stands for any small group that was found with that atom less or more. Too few measurements could be compared to pass or fail our migration barriers in conducting compounds. The mean error of r²SCAN was 1.56 eV for 3 loosely measured activation energies of guests in films of TiN (205% of their size, with all of ours too high). Such measurements disagree widely, and a film may have open gaps between its grains."], "members": [{"member": "Σ3 (112)[1-10] symmetric tilt boundary"}, {"member": "Σ5 (310)[001] symmetric tilt boundary"}, {"member": "Σ9 (221)[1-10] symmetric tilt boundary"}]}, {"quantity": "segregation energy of the lowest state, in eV (negative where it's bound)", "methods_and_checks": ["Each migration barrier counts from the lowest state in its own cell, so a boundary that binds the mover can have a higher one than the crystal and still carry more. A migration barrier leaves out the cost of forming the defect. Antisites weren't sought beside a guest, while one of the host's own defects stands for any small group that was found with that atom less or more. Too few measurements could be compared to pass or fail our migration barriers in conducting compounds. The mean error of r²SCAN was 1.56 eV for 3 loosely measured activation energies of guests in films of TiN (205% of their size, with all of ours too high). Such measurements disagree widely, and a film may have open gaps between its grains."], "members": [{"member": "Σ3 (112)[1-10] symmetric tilt boundary"}, {"member": "Σ5 (310)[001] symmetric tilt boundary"}, {"member": "Σ9 (221)[1-10] symmetric tilt boundary"}]}, {"quantity": "migration barrier in the easiest direction less the perfect crystal's, in eV", "methods_and_checks": ["Each migration barrier counts from the lowest state in its own cell, so a boundary that binds the mover can have a higher one than the crystal and still carry more. A migration barrier leaves out the cost of forming the defect. Antisites weren't sought beside a guest, while one of the host's own defects stands for any small group that was found with that atom less or more. Too few measurements could be compared to pass or fail our migration barriers in conducting compounds. The mean error of r²SCAN was 1.56 eV for 3 loosely measured activation energies of guests in films of TiN (205% of their size, with all of ours too high). Such measurements disagree widely, and a film may have open gaps between its grains."], "members": [{"member": "Σ3 (112)[1-10] symmetric tilt boundary"}, {"member": "Σ5 (310)[001] symmetric tilt boundary"}, {"member": "Σ9 (221)[1-10] symmetric tilt boundary"}]}, {"quantity": "activation energy of that mover's dilute flux in the easiest direction less the perfect crystal's, in eV (with the segregation energy counted)", "methods_and_checks": ["Each migration barrier counts from the lowest state in its own cell, so a boundary that binds the mover can have a higher one than the crystal and still carry more. A migration barrier leaves out the cost of forming the defect. Antisites weren't sought beside a guest, while one of the host's own defects stands for any small group that was found with that atom less or more. Too few measurements could be compared to pass or fail our migration barriers in conducting compounds. The mean error of r²SCAN was 1.56 eV for 3 loosely measured activation energies of guests in films of TiN (205% of their size, with all of ours too high). Such measurements disagree widely, and a film may have open gaps between its grains."], "members": [{"member": "Σ3 (112)[1-10] symmetric tilt boundary"}, {"member": "Σ5 (310)[001] symmetric tilt boundary"}, {"member": "Σ9 (221)[1-10] symmetric tilt boundary"}]}]}